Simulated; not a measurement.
{"material": "I4/mmm SrGa₄(101) on R-3m GeSb₂Te₄(0001)", "family": "metals on semiconductors and insulators", "design": {"substrate": "GeSb2Te4", "film": "SrGa4", "fit": 1}, "method": "One abrupt interface between two stoichiometric slabs in vacuum, at 0 K, with the film strained to the substrate. Indices are on the axes of each space group's standard setting. Each crystal was relaxed beforehand in r²SCAN+rVV10 in VASP. The learned potential PET-MAD ranked its faces and endings, and with D3 chose the arrangement, and but for magnetic metals and some other magnets set the film's thinning and inner displacements and each slab's far face, which DFT holds as they are. r²SCAN+rVV10 in our DFT code (PAW, 480 eV, dipole correction) relaxed up to 6 Å on each side of the interface, and the same atoms of each slab alone, for up to three pairs of endings. The values are those of the pair with the highest work of separation less the cost of its two cuts, which is the potential's less what the bare slabs gain in DFT. Band edges are those of the unstrained bulk crystals in HSE06, plus any spin–orbit shift, lined up by the atoms' potentials in each slab's middle, and followed to the interface along any field there. The spin–orbit shifts of GeSb₂Te₄ are HSE06's own, on that build. They're how far the whole zone's edges move, against the mean potential, when the coupling is turned on.", "check_against_measurements": {"summary": "The barriers were compared with published measurements on 249 pairs, whatever face was measured and with a pair's two barriers related by its measured gap, and were 0.45 eV off for electrons and 0.53 for holes (root mean square), with the largest misses on wide gaps. Their differences between two substrates under one metal beat predicting none, though for electrons only narrowly without the gaps of over 5 eV, but those between two metals on one substrate didn't: they were 0.44 eV off against 0.38, though 70% of those measured at 0.2 eV or more had the right sign. The works were compared with those of 62 pairs, mostly from liquid drops on ceramics or glass and then raised by 28% (the median by which the solid metals' calculated surface energies exceed their liquids' measured surface tensions), and were 0.76 J/m² too high on average, most of all on nitrides, SiC and diamond, and their differences were worse than predicting none (1.04 against 0.54 J/m²). The dipole is unchecked. Where two metals' barriers were calculated to differ by 0.65 eV or more, the measured difference was typically a third of that, so a ranking of metals is the calculation's, and may not hold in real contacts. The 25 electron barriers that were calculated at 0.6 eV or less, with 1.5 eV or more for holes, were 0.5 eV too low on average. About a fifth of the library was added after this comparison: most of its magnets, ordered alloys and semimetals, every crystal of over 24 atoms, and those with Pr, Nd or a noble gas. Eleven electron barriers with those metals, seven of them Cr's, were then 0.77 eV off, or 0.43 without Cr on BN, which was 2.2 eV too low. Three more were stopped unfinished.", "properties": {"electron barrier": {"bar": "missed, with an error in a change of substrate of 0.63 eV, against a bar of 0.40 and 1.31 for predicting no change", "least_change_taken_as_resolved": "0.65 eV"}, "hole barrier": {"bar": "missed, with an error in a change of substrate of 0.80 eV, against a bar of 0.40 and 1.71 for predicting no change", "least_change_taken_as_resolved": "0.8 eV"}}, "failed": {"a barrier's change between two metals on one substrate": "an error of 0.44 eV, against a bar of 0.40 and 0.38 for predicting no change", "work of separation": "an error in a change of 1.04 J/m², against a bar of 0.45 and 0.54 for predicting no change"}}, "known_limit": "Against measurements of liquid metals on crystals with a gap, this method's works of separation did worse than predicting no change. They are those of ideal, clean faces, and can be many times the measured ones, above all on diamond, SiC and nitrides. Our DFT code often warns that a k-mesh, which is shifted off Γ, lacks the crystal's symmetry. For 107 bulk crystals with that warning, the HSE06 gaps were within 0.1 eV of VASP's. Its effect on the slabs is untested.", "warnings": ["GeSb₂Te₄ is a small ordered cell, which stands for a crystal whose mixed atoms are usually disordered. Its gap and band edges may differ from a random one's by a few tenths of an eV.", "Nothing tests how far the two crystals would react in time, or whether this interface could be grown. Other faces, endings or oxygen contents can give very different values."], "caution": "Some of these results are doubtful; see the notes after them.", "substrate": {"formula": "GeSb2Te4", "space_group": "R-3m", "lattice_lengths_A": [4.26, 4.26, 41.25], "face": "(0001)", "cells_in_the_ending": 1, "outer_planes_before_relaxing": "Te, Sb at 1.7 Å", "on_the_relaxed_bare_face": "each element's outermost atom lies at a depth of 0.0 Å for Te, 1.7 Å for Sb and 5.4 Å for Ge", "hse06_gap_eV": 0.12, "r2scan_rvv10_gap_without_spin_orbit_coupling_eV": 0.31, "spin_orbit_coupling_included": true, "bare_ionisation_energy_eV": 4.61, "bare_electron_affinity_eV": 4.48}, "film": {"formula": "SrGa4", "space_group": "I4/mmm", "lattice_lengths_A": [4.405, 4.405, 10.643], "face": "(101)", "cells_in_the_ending": 1, "outer_planes_before_relaxing": "Sr, Ga at 1.0 Å, Ga at 1.6 Å, Ga at 2.5 Å", "on_the_relaxed_bare_face": "each element's outermost atom lies at a depth of 0.0 Å for Sr and 0.6 Å for Ga", "note": "The lattice lengths are the unstrained crystal's, and the bare levels the strained film's.", "bare_work_function_eV": 2.32}, "fit": "5 cells of SrGa₄(101) on 8 of GeSb₂Te₄(0001), with [1-3-1] along [1-210], in 125.7 Å² and 187 atoms; the film is strained by +3.5% and −4.3% in the plane and +0.1% along its normal", "values": {"electron_barrier_eV": -0.0, "hole_barrier_eV": 0.13, "work_of_separation_J_per_m2": 0.88, "shortest_distance_across_A": 2.68, "interface_dipole_eV": -2.16}, "standard_errors": {}, "definitions": {"electron_barrier_eV": "The substrate's conduction edge less the Fermi level.", "hole_barrier_eV": "The Fermi level less the substrate's valence edge.", "work_of_separation_J_per_m2": "The energy to part the interface into two relaxed slabs, with the film still strained.", "shortest_distance_across_A": "The shortest distance between an atom of the substrate and one of the film.", "interface_dipole_eV": "How far joining raises the film's levels against the substrate's, from where a common vacuum level puts them."}, "search": ["the learned potential PET-MAD, with D3's dispersion, relaxed 48 placings of 3 pairs of endings, and has a work of separation of 0.84 J/m² for this one", "GeSb₂Te₄ ends, before relaxing and in one cell of its face, in Te, Sb at 1.7 Å", "SrGa₄ ends, before relaxing and in one cell of its face, in Sr, Ga at 1.0 Å, Ga at 1.6 Å, Ga at 2.5 Å"], "other_endings": null, "bonding": "shortest distance across 2.68 Å (Ga–Te, the film's atom first); contacts within 1.17 times their covalent radii and 0.7 Å of both atoms' shortest: Ga–Te 0.8 per nm² at 2.68 Å, Sr–Te 8.0 per nm² at 3.20–3.57 Å", "structure": {"cell_A": [[8.52, 0.0, 0.0], [0.0, 14.756, 0.0], [0.0, 0.0, 51.84]], "symbols": "Te Sb Te Ge Te Sb Te Te Sb Te Ge Te Sb Te Te Sb Te Ge Te Sb Te Te Sb Te Ge Te Sb Te Te Sb Te Ge Te Sb Te Te Sb Te Ge Te Sb Te Te Sb Te Ge Te Sb Te Te Sb Te Ge Te Sb Te Te Sb Te Ge Te Sb Te Te Sb Te Ge Te Sb Te Te Sb Te Ge Te Sb Te Te Sb Te Ge Te Sb Te Te Sb Te Ge Te Sb Te Te Sb Te Ge Te Sb Te Te Sb Te Ge Te Sb Te Te Sb Te Ge Te Sb Te Ga Ga Ga Ga Sr Ga Ga Ga Ga Sr Ga Ga Ga Ga Sr Ga Ga Ga Ga Sr Ga Ga Ga Ga Sr Ga Ga Ga Ga Sr Ga Ga Ga Ga Sr Ga Ga Ga Ga Sr Ga Ga Ga Ga Sr Ga Ga Ga Ga Sr Ga Ga Ga Ga Sr Ga Ga Ga Ga Sr Ga Ga Ga Ga Sr Ga Ga Ga Ga Sr Ga Ga Ga Ga Sr", "substrate_atoms": 112, "positions_from_the_learned_potential_A": [[0.0, 2.46, 6.75], [2.14, 1.23, 8.45], [0.0, 0.0, 10.46], [-0.0, 2.46, 12.11], [2.13, 1.23, 13.8], [2.13, 3.69, 15.81], [-0.0, 2.46, 17.51], [2.13, 1.23, 20.47], [0.0, 0.0, 22.17], [0.0, 2.46, 24.17], [2.13, 1.23, 25.86], [2.13, 3.67, 27.64], [8.49, 2.44, 29.49], [2.12, 1.19, 31.29], [4.26, 2.46, 6.75], [6.4, 1.23, 8.45], [4.26, 0.0, 10.46], [4.26, 2.46, 12.11], [6.39, 1.23, 13.8], [6.39, 3.69, 15.81], [4.26, 2.46, 17.51], [6.39, 1.23, 20.47], [4.26, 0.0, 22.17], [4.26, 2.46, 24.17], [6.39, 1.23, 25.86], [6.41, 3.66, 27.55], [4.18, 2.48, 29.55], [6.41, 1.19, 31.36], [2.13, 6.15, 6.75], [4.27, 4.92, 8.45], [2.13, 3.69, 10.46], [2.13, 6.15, 12.11], [4.26, 4.92, 13.8], [4.26, 7.38, 15.81], [2.13, 6.15, 17.51], [4.26, 4.92, 20.47], [2.13, 3.69, 22.17], [2.13, 6.15, 24.17], [4.26, 4.92, 25.86], [4.24, 7.42, 27.49], [2.25, 6.04, 29.72], [3.97, 5.07, 32.21], [0.0, 9.84, 6.75], [2.14, 8.61, 8.45], [0.0, 7.38, 10.46], [-0.0, 9.84, 12.11], [2.13, 8.61, 13.8], [2.13, 11.07, 15.81], [-0.0, 9.84, 17.51], [2.13, 8.61, 20.47], [0.0, 7.38, 22.17], [0.0, 9.84, 24.17], [2.13, 8.61, 25.86], [2.13, 11.11, 27.51], [0.09, 9.82, 29.44], [2.13, 8.64, 31.3], [6.39, 6.15, 6.75], [0.01, 4.92, 8.45], [6.39, 3.69, 10.46], [6.39, 6.15, 12.11], [8.52, 4.92, 13.8], [8.52, 7.38, 15.81], [6.39, 6.15, 17.51], [8.52, 4.92, 20.47], [6.39, 3.69, 22.17], [6.39, 6.15, 24.17], [8.52, 4.92, 25.86], [0.01, 7.31, 27.68], [6.24, 6.16, 29.42], [8.38, 4.96, 31.06], [4.26, 9.84, 6.75], [6.4, 8.61, 8.45], [4.26, 7.38, 10.46], [4.26, 9.84, 12.11], [6.39, 8.61, 13.8], [6.39, 11.07, 15.81], [4.26, 9.84, 17.51], [6.39, 8.61, 20.47], [4.26, 7.38, 22.17], [4.26, 9.84, 24.17], [6.39, 8.61, 25.86], [6.4, 11.07, 27.57], [4.22, 9.87, 29.46], [6.41, 8.65, 31.02], [2.13, 13.53, 6.75], [4.27, 12.3, 8.45], [2.13, 11.07, 10.46], [2.13, 13.53, 12.11], [4.26, 12.3, 13.8], [4.26, 14.76, 15.81], [2.13, 13.53, 17.51], [4.26, 12.3, 20.47], [2.13, 11.07, 22.17], [2.13, 13.53, 24.17], [4.26, 12.3, 25.86], [4.3, 0.06, 27.68], [2.17, 13.47, 29.57], [4.29, 12.26, 31.3], [6.39, 13.53, 6.75], [0.01, 12.3, 8.45], [6.39, 11.07, 10.46], [6.39, 13.53, 12.11], [8.52, 12.3, 13.8], [8.52, 14.76, 15.81], [6.39, 13.53, 17.51], [8.52, 12.3, 20.47], [6.39, 11.07, 22.17], [6.39, 13.53, 24.17], [8.52, 12.3, 25.86], [8.51, 14.73, 27.59], [6.43, 13.52, 29.49], [0.12, 12.21, 31.32], [1.44, 9.27, 45.09], [2.46, 7.02, 44.67], [0.82, 5.31, 43.85], [3.5, 8.79, 43.05], [0.38, 8.22, 42.04], [2.39, 10.72, 41.15], [3.35, 8.28, 40.48], [1.87, 6.52, 39.56], [7.93, 7.05, 38.97], [1.41, 9.56, 37.98], [1.7, 6.14, 37.05], [7.77, 6.65, 36.37], [2.79, 7.79, 35.46], [0.41, 8.41, 34.76], [5.78, 7.85, 34.01], [4.85, 6.32, 45.09], [5.87, 4.07, 44.67], [4.23, 2.36, 43.85], [6.9, 5.84, 43.05], [3.79, 5.26, 42.04], [5.8, 7.77, 41.15], [6.76, 5.32, 40.48], [5.28, 3.57, 39.56], [2.84, 4.09, 38.95], [4.83, 6.61, 38.0], [5.18, 3.12, 37.01], [2.71, 3.64, 36.35], [6.32, 4.8, 35.46], [3.92, 5.47, 34.96], [0.91, 5.09, 34.05], [3.14, 0.42, 45.09], [4.17, 12.93, 44.67], [2.53, 11.21, 43.85], [5.2, 14.69, 43.05], [2.09, 14.12, 42.04], [4.09, 1.87, 41.15], [5.06, 14.18, 40.48], [3.57, 12.42, 39.56], [1.11, 12.94, 38.94], [3.14, 0.68, 37.98], [3.42, 12.04, 36.97], [0.94, 12.52, 36.29], [4.55, 13.69, 35.36], [2.15, 14.33, 34.79], [7.56, 13.98, 33.86], [8.26, 3.37, 45.09], [0.76, 1.12, 44.67], [7.64, 14.16, 43.85], [1.79, 2.89, 43.05], [7.2, 2.31, 42.04], [0.69, 4.82, 41.15], [1.65, 2.37, 40.48], [0.17, 0.62, 39.56], [6.23, 1.14, 38.95], [8.27, 3.64, 38.02], [0.04, 0.2, 36.99], [6.1, 0.72, 36.31], [1.16, 1.87, 35.4], [7.29, 2.53, 34.82], [4.2, 2.1, 33.8], [6.55, 12.22, 45.09], [7.57, 9.97, 44.67], [5.94, 8.26, 43.85], [0.09, 11.74, 43.05], [5.5, 11.17, 42.04], [7.5, 13.67, 41.15], [8.47, 11.23, 40.48], [6.98, 9.47, 39.56], [4.52, 10.0, 38.96], [6.53, 12.5, 37.97], [6.81, 9.1, 36.99], [4.33, 9.6, 36.32], [7.93, 10.71, 35.35], [5.52, 11.35, 34.76], [2.38, 10.98, 33.78]], "relaxed_positions_A": [[0.0, 2.46, 6.75], [2.14, 1.23, 8.45], [0.0, 0.0, 10.46], [0.0, 2.46, 12.11], [2.13, 1.23, 13.8], [2.13, 3.69, 15.81], [0.0, 2.46, 17.51], [2.13, 1.23, 20.47], [0.0, 0.0, 22.17], [0.0, 2.46, 24.17], [2.13, 1.23, 25.86], [2.09, 3.6, 27.52], [8.4, 2.61, 29.62], [2.1, 1.33, 31.32], [4.26, 2.46, 6.75], [6.4, 1.23, 8.45], [4.26, 0.0, 10.46], [4.26, 2.46, 12.11], [6.39, 1.23, 13.8], [6.39, 3.69, 15.81], [4.26, 2.46, 17.51], [6.39, 1.23, 20.47], [4.26, 0.0, 22.17], [4.26, 2.46, 24.17], [6.39, 1.23, 25.86], [6.41, 3.66, 27.53], [4.02, 2.68, 29.52], [6.37, 1.18, 31.36], [2.13, 6.15, 6.75], [4.27, 4.92, 8.45], [2.13, 3.69, 10.46], [2.13, 6.15, 12.11], [4.26, 4.92, 13.8], [4.26, 7.38, 15.81], [2.13, 6.15, 17.51], [4.26, 4.92, 20.47], [2.13, 3.69, 22.17], [2.13, 6.15, 24.17], [4.26, 4.92, 25.86], [4.25, 7.44, 27.43], [3.39, 5.42, 30.3], [4.63, 4.95, 32.81], [0.0, 9.84, 6.75], [2.14, 8.61, 8.45], [0.0, 7.38, 10.46], [0.0, 9.84, 12.11], [2.13, 8.61, 13.8], [2.13, 11.07, 15.81], [0.0, 9.84, 17.51], [2.13, 8.61, 20.47], [0.0, 7.38, 22.17], [0.0, 9.84, 24.17], [2.13, 8.61, 25.86], [2.14, 11.1, 27.58], [0.13, 9.68, 29.41], [2.18, 8.62, 31.37], [6.39, 6.15, 6.75], [0.01, 4.92, 8.45], [6.39, 3.69, 10.46], [6.39, 6.15, 12.11], [8.52, 4.92, 13.8], [8.52, 7.38, 15.81], [6.39, 6.15, 17.51], [8.52, 4.92, 20.47], [6.39, 3.69, 22.17], [6.39, 6.15, 24.17], [8.52, 4.92, 25.86], [0.06, 7.4, 27.49], [6.1, 6.15, 29.38], [8.34, 5.05, 31.05], [4.26, 9.84, 6.75], [6.4, 8.61, 8.45], [4.26, 7.38, 10.46], [4.26, 9.84, 12.11], [6.39, 8.61, 13.8], [6.39, 11.07, 15.81], [4.26, 9.84, 17.51], [6.39, 8.61, 20.47], [4.26, 7.38, 22.17], [4.26, 9.84, 24.17], [6.39, 8.61, 25.86], [6.41, 11.06, 27.58], [4.19, 9.84, 29.58], [6.41, 8.57, 31.07], [2.13, 13.53, 6.75], [4.27, 12.3, 8.45], [2.13, 11.07, 10.46], [2.13, 13.53, 12.11], [4.26, 12.3, 13.8], [4.26, 14.76, 15.81], [2.13, 13.53, 17.51], [4.26, 12.3, 20.47], [2.13, 11.07, 22.17], [2.13, 13.53, 24.17], [4.26, 12.3, 25.86], [4.29, -0.07, 27.55], [2.16, 13.54, 29.59], [4.31, 12.29, 31.3], [6.39, 13.53, 6.75], [0.01, 12.3, 8.45], [6.39, 11.07, 10.46], [6.39, 13.53, 12.11], [8.52, 12.3, 13.8], [8.52, 14.76, 15.81], [6.39, 13.53, 17.51], [8.52, 12.3, 20.47], [6.39, 11.07, 22.17], [6.39, 13.53, 24.17], [8.52, 12.3, 25.86], [8.53, 14.73, 27.59], [6.4, 13.59, 29.43], [0.09, 12.23, 31.27], [1.41, 9.32, 45.2], [2.43, 7.07, 44.77], [0.79, 5.36, 43.96], [3.46, 8.84, 43.15], [0.35, 8.26, 42.14], [2.36, 10.77, 41.26], [3.32, 8.32, 40.58], [1.84, 6.57, 39.67], [7.9, 7.08, 39.07], [1.38, 9.58, 38.1], [1.67, 6.09, 37.17], [7.78, 6.62, 36.46], [2.72, 7.84, 35.59], [0.36, 8.41, 34.92], [5.74, 7.87, 34.12], [4.82, 6.37, 45.2], [5.84, 4.12, 44.77], [4.2, 2.41, 43.96], [6.87, 5.89, 43.15], [3.76, 5.31, 42.14], [5.77, 7.82, 41.26], [6.73, 5.37, 40.58], [5.24, 3.62, 39.67], [2.79, 4.11, 39.04], [4.81, 6.65, 38.16], [5.16, 3.03, 37.15], [2.7, 3.58, 36.48], [6.27, 4.8, 35.69], [3.8, 5.54, 35.3], [0.84, 5.01, 34.09], [3.11, 0.47, 45.2], [4.13, 12.97, 44.77], [2.5, 11.26, 43.96], [5.17, 14.74, 43.15], [2.06, 14.17, 42.14], [4.06, 1.92, 41.26], [5.03, 14.23, 40.58], [3.54, 12.47, 39.67], [1.06, 12.98, 39.04], [3.11, 0.69, 38.12], [3.39, 12.0, 37.08], [0.93, 12.46, 36.36], [4.51, 13.68, 35.49], [2.08, 14.31, 35.0], [7.53, 13.95, 33.89], [8.22, 3.42, 45.2], [0.73, 1.17, 44.77], [7.61, 14.21, 43.96], [1.76, 2.93, 43.15], [7.17, 2.36, 42.14], [0.65, 4.87, 41.26], [1.62, 2.42, 40.58], [0.13, 0.67, 39.67], [6.18, 1.18, 39.05], [8.23, 3.65, 38.16], [0.03, 0.15, 37.1], [6.11, 0.66, 36.4], [1.12, 1.88, 35.5], [7.22, 2.53, 34.99], [4.16, 1.92, 33.95], [6.52, 12.27, 45.2], [7.54, 10.02, 44.77], [5.9, 8.31, 43.96], [0.06, 11.79, 43.15], [5.46, 11.22, 42.14], [7.47, 13.72, 41.26], [8.43, 11.28, 40.58], [6.95, 9.52, 39.67], [4.47, 10.05, 39.07], [6.51, 12.5, 38.1], [6.79, 9.06, 37.11], [4.31, 9.58, 36.43], [7.88, 10.72, 35.45], [5.46, 11.36, 34.94], [2.32, 10.97, 33.76]], "largest_force_eV_per_A": 0.072}, "notes_on_the_results": {"warnings": ["Spin–orbit coupling may close or invert GeSb₂Te₄'s gap, so its edges may be out by a few tenths of an eV.", "A negative barrier's size isn't reliable, since the edges were corrected after the charge had settled, and the k-mesh misses the band's extremum. It means that there is little or no barrier, and that the other is about the gap.", "The joined cell has rearranged, moving an atom of Sb in GeSb₂Te₄ by 1.6 Å, and another search could end elsewhere.", "The crystals have begun to react or mix, and the values include that. These atoms have lost at least half of their shortest bonds to their own crystal, and are bonded to the other: 1 Te of GeSb₂Te₄ (from Sb to Ga).", "The comparison with measurements had no search of the whole zone, and took every spin–orbit shift from r²SCAN, so it doesn't test how the edges of GeSb₂Te₄ are found here."], "why_null": "Values of other_endings that aren't known to be sound are left out."}, "run_times": ["structure search with the learned potential PET-MAD and D3 (187 atoms): 305 s on 16 vCPUs (AMD EPYC).", "r²SCAN+rVV10 potentials and edges of a bulk crystal in our DFT code (7 atoms): 18 s on 16 vCPUs (Intel Xeon).", "HSE06 band edges of a bulk crystal in our DFT code (7 atoms): 31 s on 16 vCPUs (AMD EPYC).", "r²SCAN+rVV10 relaxation of a slab in our DFT code, 7 runs (75 to 187 atoms): 94 to 2,114 s each on 16 vCPUs (Intel Xeon).", "r²SCAN+rVV10 single point of a slab in our DFT code, 3 runs (187 atoms): 279 to 462 s each on 60 vCPUs (AMD EPYC, Intel Xeon).", "r²SCAN+rVV10 single point of a slab in our DFT code, 4 runs (75 to 112 atoms): 79 to 329 s each on 16 vCPUs (Intel Xeon).", "HSE06 band edges of GeSb₂Te₄, at listed points and over the zone, in our DFT code (7 atoms): 35 s on 16 vCPUs (Intel Xeon).", "HSE06 band edges of GeSb₂Te₄ over the zone, without and with spin–orbit coupling, each started from r²SCAN, in our DFT code (7 atoms): 131 s on 16 vCPUs (Intel Xeon)."]}